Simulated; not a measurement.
{"material": "amorphous Si₄₉Y₄₃Mg₈ oxide", "family": "silicate, aluminate and oxynitride glasses", "design": {"Al": 0, "Mg": 8, "Sr": 0, "La": 0, "Y": 43, "Sc": 0, "Ta": 0, "Ti": 0, "nitrogen": 0}, "nominal_atomic_percent": {"Si": 18.11, "Y": 15.9, "Mg": 2.96, "O": 63.03}, "method": "One small cell of this glass, which a learned potential quenched from the melt. r²SCAN in the DFT code relaxed the atoms without spin, in a cell whose volume the potential had set, and HSE06 was run on the result. A gap lies between a cell's highest filled and lowest empty levels at Γ, so tail and defect states count. The formation energy is from the elements' crystals and O₂ and N₂ molecules, with no correction. The quench is many orders of magnitude faster than any real melt's, and the glass has no hydrogen or pores, so a deposited film may be denser or lighter. This composition may crystallise or unmix when it is really melted.", "check_against_measurements": "None of these values has been checked against measurements.", "atoms_in_the_cell": {"Mg": 2, "O": 48, "Si": 14, "Y": 12}, "shows_crystalline_order": false, "formation_energy_ev_per_atom": -3.303, "r2scan_gap_ev": 4.654, "hse06_gap_ev": 5.725, "relaxation": {"converged": true, "steps": 6, "energy_change_ev": -0.096, "largest_force_left_ev_per_angstrom": 0.039}, "structure_from_the_learned_potential": {"cubic_cell_side_angstrom": 10.059, "positions_angstrom": {"Mg": [[3.149, 2.684, 0.175], [9.701, 5.873, 6.701]], "O": [[5.848, 0.417, 1.73], [3.199, 2.349, 2.163], [0.708, 7.418, 7.206], [8.006, 1.949, 1.394], [9.529, 5.098, 8.515], [4.339, 9.579, 8.734], [9.784, 7.283, 0.806], [0.729, 4.844, 5.475], [3.342, 8.925, 3.398], [3.426, 4.468, 3.841], [3.162, 7.072, 5.212], [8.181, 9.548, 0.96], [9.71, 2.949, 9.729], [7.958, 0.465, 3.51], [2.804, 9.551, 6.054], [7.621, 4.24, 4.287], [0.983, 6.19, 2.632], [3.364, 7.127, 9.983], [4.848, 2.038, 9.429], [7.666, 8.097, 5.952], [9.853, 9.83, 6.718], [8.64, 8.38, 8.629], [0.537, 8.814, 3.083], [5.468, 3.81, 2.363], [3.088, 5.687, 7.949], [5.539, 3.886, 6.069], [5.034, 6.964, 2.24], [6.836, 0.293, 8.873], [7.755, 5.37, 6.674], [9.662, 2.772, 7.031], [0.481, 0.936, 1.044], [8.588, 7.243, 3.258], [6.062, 6.212, 4.925], [2.509, 4.591, 0.26], [7.432, 3.506, 8.571], [5.365, 1.322, 6.917], [4.62, 2.126, 4.372], [7.733, 5.072, 0.798], [3.183, 2.775, 6.465], [1.106, 9.262, 8.904], [5.091, 5.01, 9.608], [5.215, 8.714, 5.257], [1.995, 1.598, 9.04], [5.512, 7.13, 7.355], [6.481, 7.881, 9.936], [0.036, 3.333, 2.201], [2.677, 9.866, 0.912], [0.802, 1.477, 4.603]], "Si": [[9.02, 3.529, 8.311], [5.304, 0.791, 8.476], [4.705, 2.456, 5.976], [6.163, 7.575, 5.945], [9.976, 7.456, 2.393], [7.409, 0.484, 2.019], [6.776, 4.83, 5.531], [3.62, 8.652, 4.967], [10.026, 8.683, 7.837], [1.578, 0.352, 9.957], [7.531, 9.057, 9.618], [4.195, 3.182, 3.15], [9.588, 2.266, 1.125], [3.562, 5.565, 9.515]], "Y": [[9.031, 9.162, 4.706], [1.423, 1.342, 6.756], [3.107, 6.485, 2.978], [6.359, 3.244, 0.415], [6.863, 5.901, 2.616], [7.007, 5.979, 8.799], [0.206, 5.183, 0.631], [9.69, 3.332, 4.492], [3.181, 7.949, 7.805], [2.777, 4.933, 5.961], [4.637, 8.761, 0.989], [1.962, 0.544, 2.96]]}}, "structure_relaxed_by_dft": {"cubic_cell_side_angstrom": 10.059, "positions_angstrom": {"Mg": [[3.161, 2.701, 0.189], [9.67, 5.907, 6.718]], "O": [[5.867, 0.442, 1.678], [3.212, 2.311, 2.17], [0.699, 7.43, 7.237], [8.027, 1.975, 1.374], [9.527, 5.119, 8.522], [4.317, 9.585, 8.731], [9.778, 7.308, 0.8], [0.712, 4.88, 5.481], [3.334, 8.881, 3.368], [3.407, 4.408, 3.86], [3.159, 7.041, 5.204], [8.197, 9.566, 0.94], [9.765, 2.996, 9.744], [7.952, 0.49, 3.484], [2.795, 9.529, 6.007], [7.63, 4.217, 4.315], [0.985, 6.241, 2.618], [3.415, 7.136, 9.967], [4.841, 2.044, 9.403], [7.656, 8.036, 5.936], [9.834, 9.836, 6.699], [8.61, 8.386, 8.601], [0.492, 8.859, 3.083], [5.451, 3.815, 2.356], [3.061, 5.661, 7.97], [5.544, 3.86, 6.09], [5.052, 6.961, 2.232], [6.816, 0.297, 8.872], [7.74, 5.347, 6.704], [9.716, 2.799, 7.05], [0.488, 0.969, 1.073], [8.585, 7.26, 3.243], [6.041, 6.168, 4.932], [2.568, 4.63, 0.338], [7.471, 3.474, 8.585], [5.343, 1.281, 6.896], [4.646, 2.103, 4.371], [7.744, 5.075, 0.818], [3.182, 2.765, 6.44], [1.073, 9.314, 8.896], [5.11, 5.004, 9.588], [5.206, 8.68, 5.232], [2.001, 1.619, 9.063], [5.483, 7.125, 7.352], [6.481, 7.894, 9.957], [0.038, 3.367, 2.221], [2.648, 9.836, 0.923], [0.842, 1.52, 4.621]], "Si": [[9.052, 3.542, 8.324], [5.289, 0.789, 8.465], [4.709, 2.439, 5.972], [6.143, 7.543, 5.933], [9.973, 7.49, 2.387], [7.423, 0.51, 1.985], [6.772, 4.806, 5.549], [3.612, 8.614, 4.939], [10.006, 8.708, 7.837], [1.571, 0.372, 9.973], [7.519, 9.069, 9.609], [4.206, 3.149, 3.152], [9.604, 2.306, 1.127], [3.583, 5.569, 9.521]], "Y": [[8.968, 9.164, 4.69], [1.422, 1.313, 6.753], [3.129, 6.39, 2.945], [6.371, 3.232, 0.405], [6.863, 5.879, 2.642], [6.999, 5.98, 8.818], [0.191, 5.226, 0.637], [9.7, 3.352, 4.493], [3.202, 7.933, 7.805], [2.771, 4.919, 5.963], [4.645, 8.756, 1.01], [1.957, 0.518, 2.981]]}}, "run_times": ["a learned potential's quench at 7 K/ps in LAMMPS, 4 melts to a run, 4 runs (400 to 403 atoms): 3,617 to 4,041 s each on 4 vCPUs (AMD EPYC).", "a learned potential's quench of 6 small cells in LAMMPS (78 atoms): 324 s on 4 vCPUs (AMD EPYC).", "r²SCAN relaxation, 6 runs (76 to 84 atoms): 18 to 52 s each on 16 vCPUs (Intel Xeon).", "r²SCAN single point, 6 runs (76 to 84 atoms): 6 to 13 s each on 16 vCPUs (AMD EPYC, Intel Xeon).", "HSE06 single point, 6 runs (76 to 84 atoms): 15 to 56 s each on 16 vCPUs (Intel Xeon)."]}